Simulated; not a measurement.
{"formula": "Cu5Ge2Se7", "space_group": "C2", "property": "orbital make-up of the electronic states", "method": {"name": "r²SCAN, with Löwdin's projections of the states", "program": "our DFT code", "known_error": "In our tests on 61 crystals, our DFT code and VASP agreed within 0.05 eV on a centre and 1 point on a share nine times in ten, but another choice of orbitals often changes a share by 10 to 60% of itself, and typically moves a centre by 0.1 eV, or by 0.3 for an early metal's d and 0.7 for a metal's p."}, "notes": ["Our DFT code projects the states on free atoms' orbitals, made orthogonal by Löwdin's method, and our own script averages over energy, so counts and shares are approximate.", "A shell's centre is the mean energy of the middle 80% of its filled states, over all its element's atoms, and its marks are the means around their 10% and 90% points. Its count includes its share of the bonds, so a formally empty shell has one too.", "Energies are from the Fermi level, and states are counted down to −12 eV, or −17 for Ge 4s, Ge 4p and Se 4p. A shell may have gaps between its marks, so its centre is a mean and needn't be a level. Weight in a distant band can pull a mark far out, and the centre too.", "Densities of states are of both spins, and are converged to about 5%, except beside narrow peaks and in dips. Those at the Fermi level are averaged over about 0.1 eV, so beside a steep edge they take in its tail.", "The rest of the states lies in shells that aren't named, such as most elements' outer s, or in no orbital, as between the atoms. Most metals' empty p shells aren't projected on, so their neighbours' counts and shares take in part of that weight.", "These states are calculated without spin–orbit coupling, which would split Se 4p."], "structure": {"cell": {"a": 12.351, "b": 5.574, "c": 8.733, "beta": 98.09}, "sites": [["Cu", "2a", 0, 0, 0], ["Cu", "4c", 0.1435, 0.0139, 0.431], ["Cu", "4c", 0.2122, 0.5065, 0.142], ["Ge", "4c", 0.0731, 0.494, 0.7208], ["Se", "2b", 0, 0.7583, 0.5], ["Se", "4c", 0.0731, 0.2502, 0.213], ["Se", "4c", 0.1447, 0.7571, 0.9284], ["Se", "4c", 0.2181, 0.2572, 0.6442]], "relaxed_in": "r²SCAN", "starting_structure": "a guess, made by putting other elements into another crystal's structure, and relaxing or resizing it with learned potentials"}, "values": {"filled_shells": {"Cu 3d": {"electrons_per_atom": 9.7, "centre_eV": -2.17, "lower_mark_eV": -3.8, "upper_mark_eV": -1.0}, "Ge 4s": {"electrons_per_atom": 1.4, "centre_eV": -9.8, "lower_mark_eV": -14.8, "upper_mark_eV": -5.0}, "Ge 4p": {"electrons_per_atom": 2.2, "centre_eV": null, "lower_mark_eV": null, "upper_mark_eV": -1.7}, "Se 4p": {"electrons_per_atom": 4.6, "centre_eV": -3.74, "lower_mark_eV": -6.1, "upper_mark_eV": -0.8}}, "states_at_the_fermi_level_per_eV_per_atom": 0.36, "mean_states_per_eV_per_atom_in_ranges_from_the_fermi_level": {"−1.5 to 0 eV": 0.86, "−0.3 to 0 eV": 0.51, "0 to 0.3 eV": 0.23, "0 to 1.5 eV": 0.15}, "shares_at_the_fermi_level_percent": {"Se 4p": 53, "Cu 3d": 41, "Ge 4p": 2, "the rest": 4}, "states_at_the_fermi_level_per_eV_per_atom_of_its_element": {"Cu 3d": 0.41, "Ge 4s": 0.012, "Ge 4p": 0.039, "Se 4p": 0.38}}, "ground_state": {"method": "r²SCAN", "program": "our DFT code", "energy_above_hull_meV_per_atom": 0, "magnetic_order": "none"}, "notes_on_the_results": {"notes": ["Part of Ge 4p lies far down, among the s bands, which pull its lower mark down to −13.9 eV, and can pull its centre too, which comes out at −5.92 eV, so neither is given as a value.", "Within 1.5 eV of the Fermi level the density of states, per eV and atom and averaged over about 0.1 eV, is highest (1.40) at the lower end of that range. Unaveraged, it is under 0.002, as in a gap or a very light band, from about +0.38 to +0.78 eV."]}, "run_times": {"this_property": ["Our DFT code, r²SCAN single point with density of states (14 atoms, 196 k-points, 1,352-point k-mesh for the density of states): 3.0 min on 16 vCPUs (Intel Xeon)."]}}